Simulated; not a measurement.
{"formula": "RaAlSi4O3N5", "space_group": "Cmc2_1", "property": "Bader charges", "method": {"name": "r²SCAN, with Bader's analysis of the density", "program": "our DFT code", "known_error": "In our tests on over 100 crystals, our DFT code's and VASP's mean charges of an element differed by 0.01 e in the median, and by about 0.3 e at most, in perchlorates, where our DFT code's match a calculation with all the electrons."}, "notes": ["Sites are numbered by element in the order of the structure's list, and are given only where an element's atoms differ by 0.05 e or more.", "A Bader charge is not an oxidation state: in a salt it's usually smaller, and in an alloy it also counts how the atoms share the space.", "Our own script averages the atoms' charges, and gives any maximum of the density on a bond between two like atoms of a non-metal or metalloid to those atoms.", "The values leave out spin–orbit coupling.", "The remaining notes are on the crystal's structure and ground state.", "Nearly all the compounds of Ra from which the hull is built are copies of like elements' compounds, so a missing competing phase is likelier than usual.", "The gap in r²SCAN is typically 20 to 30% too narrow, by our tests."], "structure": {"cell": {"a": 5.652, "b": 13.711, "c": 9.43}, "sites": [["Ra", "4a", 0, 0.023, 0], ["Al", "4a", 0, 0.4716, 0.2687], ["Si", "4a", 0, 0.2893, 0.0577], ["Si", "4a", 0, 0.2975, 0.4997], ["Si", "8b", 0.2477, 0.3263, 0.7794], ["O", "4a", 0, 0.4003, 0.1139], ["O", "8b", 0.2435, 0.4452, 0.7598], ["N", "4a", 0, 0.2007, 0.3744], ["N", "4a", 0, 0.2896, 0.8726], ["N", "4a", 0, 0.407, 0.4308], ["N", "8b", 0.2504, 0.2753, 0.6112]], "relaxed_in": "r²SCAN", "starting_structure": "a guess, made by putting other elements into another crystal's structure, with its cell estimated from like compounds, by learned potentials and a fit to DFT's volumes"}, "values": {"mean_charges_e": {"Ra": 1.66, "Al": 2.55, "Si": 3.22, "O": -1.7, "N": -2.4}, "charges_of_unlike_sites_e": {"Si1": 3.24, "Si2": 3.18, "Si3": 3.23, "N1": -2.42, "N2": -2.42, "N3": -2.32, "N4": -2.41}, "mean_basin_volumes_Å3": {"Ra": 29.1, "Al": 3.6, "Si": 3.1, "O": 15.9, "N": 17.6}}, "ground_state": {"method": "r²SCAN", "program": "our DFT code", "energy_above_hull_meV_per_atom": 43, "magnetic_order": "none"}, "run_times": {"this_property": ["Our DFT code, r²SCAN single point with Bader charges (28 atoms, 120 k-points): 34 s on 16 vCPUs (Intel Xeon)."]}}